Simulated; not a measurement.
{"formula": "Zr4InSn", "space_group": "P4/mcc", "property": "Bader charges", "method": {"name": "r²SCAN, with Bader's analysis of the density", "program": "our DFT code", "known_error": "In our tests on over 100 crystals, our DFT code's and VASP's mean charges of an element differed by 0.01 e in the median, and by about 0.3 e at most, in perchlorates, where our DFT code's match a calculation with all the electrons."}, "notes": ["A Bader charge is not an oxidation state: in a salt it's usually smaller, and in an alloy it also counts how the atoms share the space.", "Our own script averages the atoms' charges, and gives any maximum of the density on a bond between two like atoms of a non-metal or metalloid to those atoms.", "Electrons between the atoms, as in an electride, count as an atom's unless the density has a maximum there.", "The values leave out spin–orbit coupling."], "values": {"mean_charges_e": {"Zr": 0.76, "In": -1.48, "Sn": -1.55}, "mean_basin_volumes_Å3": {"Zr": 20.6, "In": 27.2, "Sn": 28.0}}, "structure": {"cell": {"a": 6.957, "c": 5.693}, "sites": [["Zr", "8m", 0.1494, 0.3518, 0], ["In", "2a", 0, 0, 0.25], ["Sn", "2c", 0.5, 0.5, 0.25]], "relaxed_in": "r²SCAN", "starting_structure": "a guess, made by putting other elements into a known structure and scaling its cell"}, "ground_state": {"method": "r²SCAN", "program": "our DFT code", "energy_above_hull_meV_per_atom": 91, "magnetic_order": "none"}, "run_times": {"this_property": ["Our DFT code, r²SCAN single point with Bader charges (12 atoms, 300 k-points): 32 s on 4 vCPUs (AMD EPYC)."]}}